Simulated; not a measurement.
{"property": "migration barrier, by several methods", "host": "Ge", "host_structure": "diamond-cubic", "defect": "interstitial Sn", "charge": 2, "unpaired_electrons": 0, "definition": "The highest point of the lowest path that was found on which the guest can travel without end in at least one direction, counted from the defect's lowest form (a form is a relaxed local minimum), at a fixed charge and spin. As for diffusion in equilibrium, the path needn't pass through that form, though a guest that starts there has to get out of it first. The guest may take a host atom's site while that atom stays beside it (within 3.3 Å for the lowest form, unless the path has a lower one, and about 4.7 Å on the way, or 0.3 Å more in the larger cell). It leaves out the energy to form the defect, and any trapping at others. That path is r²SCAN's, for travel in all three dimensions. A rough first look in r²SCAN tried the charges +4, +2 and 0, and set aside +4, for which it had no lowest form that held its carriers. This one was taken as the lowest of the rest over part of the gap. It needn't be the stable one at a given Fermi level.", "in_every_method": "The structures are r²SCAN's, in fixed supercells on the host's r²SCAN lattice, and the other methods' values are at those. A method shares the doubts of those that it builds on. There is no zero-point, thermal or spin–orbit term, and the two functionals have no added dispersion term. The values are for supercells with no spin polarisation, and a state with opposite moments on two parts of the defect can be lower. A charged cell has a uniform background, and no correction, which would nearly cancel in a barrier.", "check_against_measurements": "The measured barriers were of guests and vacancies, mostly in silicon, all under 2.1 eV, and none of a halogen. RPA+ and CCSD(T) came no nearer than r²SCAN. The search can miss a lower form or path, which no later method would mend, and a measured barrier can include trapping or be along a harder direction.", "methods": [{"method": "r²SCAN", "program": "dft", "how": "Plane-wave PAW DFT, on the host's r²SCAN lattice, with the supercell fixed and all atoms free. Forms were relaxed from many starts and joined by climbing-image elastic bands, in r²SCAN at 420 eV, in 64 sites with 2×2×2 k-points. The search then went on from its low forms and hops in 216 sites with one mean-value k-point. In all it took 86 relaxations and 61 bands in r²SCAN. r²SCAN's barrier is from single points on the deciding structures, at 520 eV with 2×2×2 k-points. Those runs were made earlier, and aren't among the times below.", "known_error": "It missed 20 measured barriers in covalent semiconductors by 0.11 eV on average (at worst 0.75 too low).", "barrier_eV": 1.29}, {"method": "HSE06", "program": "dft", "how": "r²SCAN's value, plus the change from r²SCAN to HSE06 in self-consistent single points, in 64 sites at 520 eV with 2×2×2 k-points.", "known_error": "It missed 20 measured barriers in covalent semiconductors by 0.14 eV on average (at worst 0.76 too low).", "barrier_eV": 1.3}, {"method": "RPA+ on r²SCAN's orbitals", "program": "dft", "how": "r²SCAN's value, plus the change from r²SCAN to exact exchange with random-phase correlation and a local short-range correction, evaluated once on r²SCAN's orbitals. That is for the whole cell of 64 sites at 500 eV, without the cores' correlation, at the one k-point (½, ½, 0).", "known_error": "It missed 19 measured barriers in covalent semiconductors by 0.11 eV on average (at worst 0.78 too low). Another k-point moved its change by up to 0.24 eV in a test with a small gap, and by 0.03 or less in four others.", "barrier_eV": 1.19, "each_run_with_its_scf": ["33.6 minutes on 32 vCPUs, with 26 GiB", "35.2 minutes on 32 vCPUs, with 26 GiB"]}, {"method": "RPA+ on HSE06's orbitals", "program": "dft", "how": "HSE06's value, plus the change from HSE06 to exact exchange with random-phase correlation and a local short-range correction, evaluated once on HSE06's orbitals. That is for the whole cell of 64 sites at 500 eV, without the cores' correlation, at the one k-point (½, ½, 0).", "known_error": "It missed 20 measured barriers in covalent semiconductors by 0.11 eV on average (at worst 0.77 too low). Other k-points moved its change by up to 0.05 eV in five hops in Si and Ge.", "doubts": ["Some of these results are doubtful; see the notes after them."], "barrier_eV": 1.19, "each_run_with_its_scf": ["50.9 minutes on 32 vCPUs, with 33 GiB", "49.9 minutes on 32 vCPUs, with 33 GiB"], "notes_on_the_results": {"doubts": ["The program warned of gap_may_close, as given below."]}}, {"method": "CCSD(T) embedded in RPA+", "program": "dft", "how": "The value in RPA+ on HSE06's orbitals, plus the change when coupled cluster with singles, doubles and perturbative triples replaces it for a region around the defect, in the same cell and at the same k-point. It keeps about 8 to 11 virtual natural orbitals for each occupied one, with an MP2 correction for more. The rest of the crystal stays in RPA+.", "known_error": "It missed 20 measured barriers in covalent semiconductors by 0.11 eV on average (at worst 0.73 too low). A larger region or more virtual orbitals moved it by up to 0.03 eV in five simple closed-shell hops.", "why_null": "It wasn't run, since a region of whole shells, with all the nearest neighbours of the atoms that change, would have over about 48 occupied orbitals, the limit that was set for these machines' memory.", "barrier_eV": null}], "warnings_in_those_runs": {"gap_may_close": "In an SCF for embedding: The band gap may be spurious or overestimated because this calculation uses exact exchange with too few k-points."}, "structures": {"about": "r²SCAN's places in the smaller cell, in Å, of the atoms near the change, at the minimum and then at the saddle, where like atoms are paired by nearness. The saddle needn't lie beside the minimum, so the arrows needn't show a single hop, and an atom's periodic image may be nearer to the guest than the place that is shown.", "unit_cell_ang": [[5.675, 0.0, 0.0], [0.0, 5.675, 0.0], [0.0, 0.0, 5.675]], "supercell_ang": [[0.0, -11.35, 0.0], [-11.35, 0.0, 0.0], [0.0, 0.0, -11.35]], "atoms": ["Sn 0.00 0.00 0.00 → -0.71 -0.71 0.58", "Ge 0.00 0.00 -2.92 → 0.75 0.75 -0.88", "Ge -1.53 -1.53 1.39 → -2.17 -2.17 2.04", "Ge -2.87 -2.87 -0.13 → -2.94 -2.94 -0.23", "Ge 0.00 -2.87 2.73 → 0.10 -2.94 2.82", "Ge -2.87 0.00 2.73 → -2.94 0.10 2.82", "Ge 1.56 -1.56 -1.54 → 1.52 -1.52 -1.65", "Ge -1.56 1.56 -1.54 → -1.51 1.53 -1.65", "Ge 1.53 1.53 1.39 → 1.52 1.53 1.39", "Ge 1.49 1.49 -4.48 → 1.42 1.42 -4.38", "Ge -1.49 -1.49 -4.48 → -1.42 -1.42 -4.40", "Ge 2.92 0.00 -2.99 → 2.90 -0.02 -3.03", "Ge 0.00 -2.92 -2.99 → -0.02 -2.86 -3.00", "Ge -2.92 0.00 -2.99 → -2.86 -0.02 -3.00", "Ge 0.00 2.92 -2.99 → -0.02 2.91 -3.03", "Ge 0.00 0.00 -5.88 → 0.00 0.00 -5.79", "Ge -4.27 -4.27 1.30 → -4.32 -4.32 1.27", "Ge -1.41 -4.29 4.13 → -1.40 -4.32 4.20", "Ge 2.87 2.87 -0.13 → 2.90 2.91 -0.11", "Ge -4.29 -1.41 4.13 → -4.32 -1.40 4.20"]}, "run_times": ["r²SCAN single point, in the DFT code, 2 runs (65 atoms): 33 to 34 s each on 16 vCPUs (AMD EPYC).", "HSE06 single point, in the DFT code, 2 runs (65 atoms): 170 to 201 s each on 16 vCPUs (AMD EPYC).", "RPA+ single point on r²SCAN's orbitals, in the DFT code, 2 runs (65 atoms): 2,019 to 2,111 s each on 32 vCPUs (AMD EPYC).", "RPA+ single point on HSE06's orbitals, in the DFT code, 2 runs (65 atoms): 2,995 to 3,053 s each on 32 vCPUs (AMD EPYC)."]}